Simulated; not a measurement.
{"material": "Pnma Ca₂Si(001) on P2₁/c La₂SiO₅(10-1)", "family": "junctions of semiconductors and insulators", "design": {"substrate": "La2SiO5", "film": "Ca2Si", "fit": 1}, "method": "One abrupt interface between two stoichiometric slabs in vacuum, at 0 K, with the film strained to the substrate. Indices are on the axes of each space group's standard setting. Each crystal was relaxed beforehand in r²SCAN+rVV10 in VASP. The learned potential PET-MAD ranked its faces and endings, and with D3 chose the arrangement, and but for magnetic metals and some other magnets set the film's thinning and inner displacements and each slab's far face, which DFT holds as they are. r²SCAN+rVV10 in our DFT code (PAW, 480 eV, dipole correction) relaxed up to 6 Å on each side of the interface, and the same atoms of each slab alone, for up to three pairs of endings. The values are those of the pair with the highest work of separation less the cost of its two cuts, which is the potential's less what the bare slabs gain in DFT. Band edges are those of the unstrained bulk crystals in HSE06, plus any spin–orbit shift from r²SCAN in VASP, lined up by the atoms' potentials in each slab's middle, and followed to the interface along any field there.", "check_against_measurements": {"summary": "The valence offsets were compared with published measurements on 103 pairs, whatever face was measured, and the conduction offsets on 40, many of them derived from measured gaps. They were 0.91 and 0.93 eV off (root mean square). Half of the valence offsets were within 0.38 eV, but 19 missed by over 1 eV, and the worst by 3.9 eV. Sorted afterwards, those with a face that is said to be made neutral by a partly filled plane, or with a warning of a field, did no better than predicting no change, and those with a gap of over 6 eV were about 1.2 eV off. The work and the dipole are unchecked. About a fifth of the library was added after this comparison: most of its magnets, ordered alloys and semimetals, every crystal of over 24 atoms, and those with Pr, Nd or a noble gas.", "properties": {"valence offset": {"bar": "missed, with a mean error in a change of 0.92 eV, against a bar of 0.35 and 1.76 for predicting no change", "least_change_taken_as_resolved": "0.95 eV"}, "conduction offset": {"bar": "missed, with a mean error in a change of 0.70 eV, against a bar of 0.35 and 1.42 for predicting no change", "least_change_taken_as_resolved": "0.95 eV"}}}, "warnings": ["Only those faces of La₂SiO₅ that have small cells were tried, so it may have one of lower energy.", "Nothing tests how far the two crystals would react in time, or whether this interface could be grown. Other faces, endings or oxygen contents can give very different values."], "substrate": {"formula": "La2SiO5", "space_group": "P2_1/c", "lattice_lengths_A": [9.279, 7.502, 7.012], "face": "(10-1)", "cells_in_the_ending": 1, "outer_planes_before_relaxing": "O₂, O₃ at 0.4 Å, La₂Si at 1.0 Å, La₂Si at 1.3 Å", "on_the_relaxed_bare_face": "each element's outermost atom lies at a depth of 0.0 Å for O, 0.9 Å for La and 1.0 Å for Si", "hse06_gap_eV": 6.24, "r2scan_rvv10_gap_without_spin_orbit_coupling_eV": 5.07, "spin_orbit_coupling_included": true, "bare_ionisation_energy_eV": 6.97, "bare_electron_affinity_eV": 0.72}, "film": {"formula": "Ca2Si", "space_group": "Pnma", "lattice_lengths_A": [7.59, 4.809, 8.998], "face": "(001)", "cells_in_the_ending": 1, "outer_planes_before_relaxing": "Ca, CaSi at 0.8 Å, CaSi at 2.4 Å", "on_the_relaxed_bare_face": "each element's outermost atom lies at a depth of 0.0 Å for Ca and 0.7 Å for Si", "note": "The lattice lengths are the unstrained crystal's, and the bare levels the strained film's.", "hse06_gap_eV": 0.68, "r2scan_rvv10_gap_without_spin_orbit_coupling_eV": 0.5, "spin_orbit_coupling_included": false, "bare_ionisation_energy_eV": 2.77, "bare_electron_affinity_eV": 2.1}, "fit": "2 cells of Ca₂Si(001) on 1 of La₂SiO₅(10-1), with [100] along [010], in 72.6 Å² and 156 atoms; the film is strained by +0.7% and −1.2% in the plane and +0.2% along its normal", "values": {"valence_offset_eV": 4.31, "conduction_offset_eV": -1.25, "work_of_separation_J_per_m2": 1.1, "shortest_distance_across_A": 2.27, "interface_dipole_eV": 0.12, "alignment": "straddling (type I), with the lower conduction edge in Ca₂Si and the higher valence edge in Ca₂Si"}, "standard_errors": {}, "definitions": {"valence_offset_eV": "The film's valence edge less the substrate's.", "conduction_offset_eV": "The film's conduction edge less the substrate's.", "work_of_separation_J_per_m2": "The energy to part the interface into two relaxed slabs, with the film still strained.", "shortest_distance_across_A": "The shortest distance between an atom of the substrate and one of the film.", "interface_dipole_eV": "How far joining raises the film's levels against the substrate's, from where a common vacuum level puts them."}, "search": ["the learned potential PET-MAD, with D3's dispersion, relaxed 32 placings, and has a work of separation of 1.18 J/m² for this one", "La₂SiO₅ ends, before relaxing and in one cell of its face, in O₂, O₃ at 0.4 Å, La₂Si at 1.0 Å, La₂Si at 1.3 Å", "Ca₂Si ends, before relaxing and in one cell of its face, in Ca, CaSi at 0.8 Å, CaSi at 2.4 Å"], "other_endings": [], "bonding": "shortest distance across 2.27 Å (Ca–O, the film's atom first); contacts within 1.17 times their covalent radii and 0.7 Å of both atoms' shortest: Ca–O 5.5 per nm² at 2.27–2.41 Å, Ca–Si 1.4 per nm² at 2.91 Å, Si–La 1.4 per nm² at 3.23 Å, Ca–La 1.4 per nm² at 4.14 Å", "structure": {"cell_A": [[7.502, 0.0, 0.0], [0.0, 9.682, 0.0], [0.0, 0.0, 53.76]], "symbols": "O O O O O La La Si Si La La O O O O O O O O O O La La Si Si La La O O O O O O O O O O La La Si Si La La O O O O O O O O O O La La Si Si La La O O O O O O O O O O La La Si Si La La O O O O O O O O O O La La Si Si La La O O O O O Ca Si Ca Ca Si Ca Ca Si Ca Ca Si Ca Ca Si Ca Ca Si Ca Ca Si Ca Ca Si Ca Ca Si Ca Ca Si Ca Ca Si Ca Ca Si Ca Ca Si Ca Ca Si Ca Ca Si Ca Ca Si Ca Ca Si Ca Ca Si Ca Ca Si Ca Ca Si Ca", "substrate_atoms": 96, "positions_from_the_learned_potential_A": [[0.63, 5.78, 6.54], [3.93, 2.33, 6.81], [2.77, 9.48, 6.96], [5.67, 4.46, 7.09], [6.58, 9.47, 7.19], [2.7, 4.43, 7.38], [0.91, 8.07, 7.46], [6.99, 5.23, 7.58], [3.11, 1.22, 7.67], [4.74, 8.19, 7.87], [6.19, 2.09, 7.85], [2.89, 6.65, 8.16], [1.83, 2.0, 8.27], [6.57, 6.59, 8.43], [0.35, 4.16, 8.48], [4.26, 0.77, 8.79], [3.22, 4.27, 9.66], [7.19, 0.87, 9.96], [0.99, 8.15, 9.96], [5.61, 2.99, 10.13], [4.7, 7.98, 10.22], [1.1, 2.95, 10.47], [2.81, 6.58, 10.6], [4.33, 3.73, 10.75], [0.56, 9.49, 10.82], [6.57, 6.62, 10.96], [4.9, 0.58, 11.09], [0.97, 5.25, 11.37], [1.84, 0.55, 11.45], [4.74, 5.08, 11.58], [3.47, 2.67, 11.65], [6.97, 8.92, 11.91], [0.53, 2.81, 12.85], [4.03, 9.06, 13.11], [2.76, 6.65, 13.18], [5.65, 1.49, 13.31], [6.55, 6.49, 13.4], [2.6, 1.5, 13.68], [0.94, 5.1, 13.8], [6.92, 2.26, 13.93], [3.17, 8.0, 14.02], [4.69, 5.16, 14.15], [6.35, 8.77, 14.26], [2.8, 3.77, 14.55], [1.89, 8.77, 14.63], [6.51, 3.61, 14.77], [0.28, 1.21, 14.84], [4.28, 7.45, 15.1], [3.22, 1.35, 16.03], [7.22, 7.59, 16.29], [0.99, 5.19, 16.36], [5.61, 0.03, 16.5], [4.7, 5.03, 16.58], [1.15, 0.03, 16.87], [2.82, 3.64, 16.98], [4.34, 0.79, 17.11], [0.58, 6.54, 17.2], [6.57, 3.7, 17.33], [4.91, 7.3, 17.45], [0.95, 2.31, 17.73], [1.86, 7.31, 17.82], [4.74, 2.14, 17.95], [3.47, 9.42, 18.02], [6.97, 5.98, 18.28], [0.53, 9.56, 19.22], [4.04, 6.11, 19.5], [2.82, 3.71, 19.61], [5.68, 8.25, 19.73], [6.56, 3.57, 19.78], [2.61, 8.2, 20.04], [0.95, 2.16, 20.1], [6.94, 9.03, 20.34], [3.2, 5.07, 20.44], [4.74, 2.26, 20.54], [6.36, 5.88, 20.61], [2.86, 0.79, 20.9], [1.93, 5.82, 21.05], [6.53, 0.69, 21.18], [0.31, 7.97, 21.25], [4.33, 4.55, 21.52], [3.17, 8.0, 22.44], [7.28, 4.74, 22.54], [1.03, 2.27, 22.6], [5.57, 6.78, 22.94], [4.67, 2.19, 23.07], [1.19, 6.77, 23.31], [2.81, 0.67, 23.19], [4.34, 7.6, 23.56], [0.63, 3.63, 23.37], [6.54, 0.83, 23.87], [5.02, 4.45, 23.82], [1.0, 9.05, 24.18], [1.87, 4.32, 24.13], [4.68, 9.07, 24.18], [3.52, 6.59, 24.57], [7.01, 3.15, 24.47], [1.32, 6.17, 47.22], [2.88, 3.75, 46.57], [5.83, 3.75, 46.56], [3.74, 6.17, 45.08], [6.72, 6.17, 44.93], [1.17, 3.75, 44.17], [4.92, 3.76, 42.91], [2.94, 6.18, 42.22], [7.4, 6.17, 41.97], [2.24, 3.76, 40.61], [6.71, 3.75, 40.36], [4.69, 6.18, 39.67], [0.94, 6.18, 38.4], [2.96, 3.75, 37.71], [5.99, 3.76, 37.47], [3.65, 6.17, 36.1], [6.68, 6.18, 35.85], [1.2, 3.75, 35.17], [4.96, 3.75, 33.89], [2.94, 6.18, 33.2], [7.4, 6.17, 32.96], [2.24, 3.76, 31.59], [6.71, 3.75, 31.35], [4.68, 6.17, 30.64], [0.99, 6.15, 29.32], [2.95, 3.81, 28.65], [5.91, 3.83, 28.44], [3.74, 6.32, 26.84], [6.78, 6.18, 26.78], [0.93, 3.75, 26.26], [1.32, 1.33, 47.22], [2.88, 8.59, 46.57], [5.83, 8.59, 46.56], [3.74, 1.33, 45.08], [6.72, 1.33, 44.93], [1.17, 8.59, 44.17], [4.92, 8.6, 42.91], [2.94, 1.34, 42.22], [7.4, 1.33, 41.97], [2.24, 8.6, 40.61], [6.71, 8.59, 40.36], [4.69, 1.34, 39.67], [0.94, 1.34, 38.4], [2.96, 8.59, 37.71], [5.99, 8.6, 37.47], [3.65, 1.33, 36.1], [6.68, 1.34, 35.85], [1.2, 8.59, 35.17], [4.96, 8.59, 33.89], [2.94, 1.34, 33.2], [7.4, 1.33, 32.96], [2.24, 8.6, 31.59], [6.71, 8.59, 31.35], [4.74, 1.34, 30.64], [0.93, 1.37, 29.44], [2.95, 8.59, 28.71], [5.93, 8.53, 28.5], [3.78, 1.31, 27.18], [6.69, 1.31, 27.11], [0.93, 8.69, 26.4]], "relaxed_positions_A": [[0.63, 5.78, 6.54], [3.93, 2.33, 6.81], [2.77, 9.48, 6.96], [5.67, 4.46, 7.09], [6.58, 9.47, 7.19], [2.7, 4.43, 7.38], [0.91, 8.07, 7.46], [6.99, 5.23, 7.58], [3.11, 1.22, 7.67], [4.74, 8.19, 7.87], [6.19, 2.09, 7.85], [2.89, 6.65, 8.16], [1.83, 2.0, 8.27], [6.57, 6.59, 8.43], [0.35, 4.16, 8.48], [4.26, 0.77, 8.79], [3.22, 4.27, 9.66], [7.19, 0.87, 9.96], [0.99, 8.15, 9.96], [5.61, 2.99, 10.13], [4.7, 7.98, 10.22], [1.1, 2.95, 10.47], [2.81, 6.58, 10.6], [4.33, 3.73, 10.75], [0.56, 9.49, 10.82], [6.57, 6.62, 10.96], [4.9, 0.58, 11.09], [0.97, 5.25, 11.37], [1.84, 0.55, 11.45], [4.74, 5.08, 11.58], [3.47, 2.67, 11.65], [6.97, 8.92, 11.91], [0.53, 2.81, 12.85], [4.03, 9.06, 13.11], [2.76, 6.65, 13.18], [5.65, 1.49, 13.31], [6.55, 6.49, 13.4], [2.6, 1.5, 13.68], [0.94, 5.1, 13.8], [6.92, 2.26, 13.93], [3.17, 8.0, 14.02], [4.69, 5.16, 14.15], [6.35, 8.77, 14.26], [2.8, 3.77, 14.55], [1.89, 8.77, 14.63], [6.51, 3.61, 14.77], [0.28, 1.21, 14.84], [4.28, 7.45, 15.1], [3.22, 1.35, 16.03], [7.22, 7.59, 16.29], [0.99, 5.19, 16.36], [5.61, 0.03, 16.5], [4.7, 5.03, 16.58], [1.15, 0.03, 16.87], [2.82, 3.64, 16.98], [4.34, 0.79, 17.11], [0.58, 6.54, 17.2], [6.57, 3.7, 17.33], [4.91, 7.3, 17.45], [0.95, 2.31, 17.73], [1.86, 7.31, 17.82], [4.74, 2.14, 17.95], [3.47, 9.42, 18.02], [6.97, 5.98, 18.28], [0.53, 9.56, 19.22], [4.03, 6.12, 19.48], [2.79, 3.72, 19.58], [5.66, 8.25, 19.71], [6.56, 3.56, 19.76], [2.59, 8.21, 20.05], [0.95, 2.16, 20.13], [6.93, 9.03, 20.34], [3.19, 5.07, 20.42], [4.73, 2.26, 20.56], [6.36, 5.89, 20.62], [2.86, 0.8, 20.91], [1.92, 5.84, 21.02], [6.52, 0.69, 21.17], [0.3, 7.97, 21.23], [4.31, 4.55, 21.51], [3.18, 8.0, 22.42], [7.28, 4.74, 22.53], [1.03, 2.27, 22.6], [5.58, 6.77, 22.91], [4.66, 2.18, 23.06], [1.2, 6.77, 23.32], [2.8, 0.66, 23.22], [4.35, 7.6, 23.54], [0.63, 3.64, 23.38], [6.55, 0.84, 23.9], [5.0, 4.46, 23.86], [0.99, 9.04, 24.17], [1.87, 4.34, 24.12], [4.7, 9.06, 24.16], [3.53, 6.59, 24.55], [7.01, 3.17, 24.47], [1.31, 6.19, 47.23], [2.88, 3.77, 46.58], [5.82, 3.76, 46.56], [3.74, 6.19, 45.09], [6.72, 6.18, 44.94], [1.17, 3.76, 44.18], [4.92, 3.77, 42.92], [2.93, 6.2, 42.23], [7.4, 6.19, 41.98], [2.24, 3.78, 40.62], [6.7, 3.77, 40.37], [4.68, 6.2, 39.68], [0.93, 6.19, 38.41], [2.95, 3.77, 37.72], [5.99, 3.78, 37.48], [3.65, 6.19, 36.11], [6.68, 6.2, 35.86], [1.2, 3.76, 35.18], [4.95, 3.77, 33.9], [2.93, 6.2, 33.21], [7.4, 6.19, 32.96], [2.24, 3.78, 31.6], [6.7, 3.77, 31.36], [4.67, 6.19, 30.69], [0.98, 6.18, 29.33], [2.94, 3.83, 28.64], [5.9, 3.86, 28.44], [3.74, 6.36, 26.83], [6.79, 6.2, 26.75], [0.92, 3.78, 26.27], [1.31, 1.35, 47.23], [2.88, 8.61, 46.58], [5.82, 8.6, 46.56], [3.74, 1.35, 45.09], [6.72, 1.34, 44.94], [1.17, 8.6, 44.18], [4.92, 8.61, 42.92], [2.93, 1.36, 42.23], [7.4, 1.35, 41.98], [2.24, 8.62, 40.62], [6.7, 8.61, 40.37], [4.68, 1.36, 39.68], [0.93, 1.35, 38.41], [2.95, 8.61, 37.72], [5.99, 8.62, 37.48], [3.65, 1.35, 36.11], [6.68, 1.35, 35.86], [1.2, 8.61, 35.18], [4.95, 8.61, 33.9], [2.93, 1.36, 33.21], [7.4, 1.35, 32.96], [2.24, 8.62, 31.6], [6.7, 8.61, 31.36], [4.73, 1.35, 30.67], [0.92, 1.39, 29.46], [2.94, 8.63, 28.72], [5.92, 8.54, 28.5], [3.78, 1.34, 27.18], [6.71, 1.32, 27.09], [0.92, 8.69, 26.41]], "largest_force_eV_per_A": 0.054}, "run_times": ["structure search with the learned potential PET-MAD and D3 (156 atoms): 370 s on 16 vCPUs (AMD EPYC).", "r²SCAN+rVV10 potentials and edges of a bulk crystal in our DFT code, 2 runs (12 to 32 atoms): 7 to 19 s each on 16 vCPUs (AMD EPYC, Intel Xeon).", "HSE06 band edges of a bulk crystal in our DFT code (32 atoms): 12 s on 60 vCPUs (AMD EPYC).", "HSE06 band edges of a bulk crystal in our DFT code (12 atoms): 19 s on 16 vCPUs (Intel Xeon).", "r²SCAN+rVV10 relaxation of a slab in our DFT code, 3 runs (60 to 156 atoms): 57 to 407 s each on 16 vCPUs (AMD EPYC).", "r²SCAN+rVV10 single point of a slab in our DFT code, 3 runs (60 to 156 atoms): 36 to 216 s each on 16 vCPUs (AMD EPYC)."]}